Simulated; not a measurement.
{"property": "nucleation of a metal on a surface: a small cluster, flat against heaped", "metal": "Nb", "atoms": 6, "substrate": "bare β-Mo₂N(001)", "series": ["Nb clusters on bare β-Mo₂N(001), by the number of atoms", "Clusters of 6 atoms on bare β-Mo₂N(001), by the metal", "Clusters of 6 Nb atoms, by the substrate"], "slab": "The slab was cut from the bulk crystal, with 4 atomic layers. The lowest 2 are held at the bulk's places. Its cell has 96 atoms. In r²SCAN+rVV10 this slab is slightly lower with weak magnetic moments, which may be an artefact of the functional.", "method": "Plane-wave PAW DFT, with a dipole correction, a 3×3 k-mesh and 0.15 eV of Gaussian smearing, from which the energies are extrapolated to none. PBEsol (cutoff 510 eV) chose the structures. r²SCAN+rVV10 (510 eV) and RPBE (510 eV) relaxed those again wherever they give a value, with no wider search. All are on r²SCAN+rVV10's lattice. In the DFT code each final energy had a search for lower electronic states with collinear spins, which doesn't try every magnetic order. There is no spin–orbit, zero-point or thermal term, and no vibrations were calculated. The free atom is in each method's lowest state, which needn't be the real atom's.", "search": "The learned potentials PET-MAD-S v1.6.0 and PET-OMat-S v1.0.0 (with D3) and a third one relaxed 490 random, grown and altered starts, and any that split or came within 4.3 Å of its periodic image was dropped. PBEsol at 450 eV on a 2×2 k-mesh shifted off Γ began to relax 24 of their low structures, and went on with 9, of which 4 had the full settings. A potential also chose some of the relaxations' steps, but every structure here ends on DFT's own forces (at most 0.06 eV/Å, or 0.08 in the other relaxed methods).", "definitions": "A cluster is heaped if an atom sits on top of others, or stands over 1.2 Å above one and clearly further from the slab, so an upright one counts. Any other is called flat, and can be tilted, puckered or even three-dimensional. Either may be a saddle. One under which a bond of the slab has parted counts apart, as reacted. Reactions, alloying and defects weren't searched for. But for their difference, the energies are of the lower of flat and heaped, and a positive binding is a gain.", "known_errors": "This method missed our own marks against measurements. In r²SCAN+rVV10, dimers' binding on metals had a median error of 47% (0.09 eV; always guessing the measured median gives 34%), too strong in 6 of 14, with the right sign in 10 of 11 changes over 0.1 eV. Lone atoms' binding, nearly all on metals, had a median error of 26% (0.53 eV; always guessing the measured median gives 15%), too strong in 21 of 26, with the right sign in 48 of 62 changes over 0.1 eV. Whether the flat cluster of six is the lower gave the observed wetting in 50 of 59 pairs, and wrongly said 'wets' in 9 and 'does not wet' in 0, while guessing that metals alone are wetted gets 50. No nitride, silica or passivated face was among these. A search of twice the effort from another seed, on 25 random pairs of this sort, ended over 0.1 eV lower for 8 of 129 structures and as much higher for 1 (by at most 1.2 eV, or 11% of that one's binding against free atoms). It found 6 forms that the first hadn't, and missed 3. With a denser mesh (and a metal one layer thicker) or a wider sheet, the binding per atom of 12 clusters of four against free atoms moved by at most 0.09 eV (2%). Heaped less flat moved by at most 0.11 eV (10% of its mean size), but for one case whose new search missed the lowest heap, by 2.0 eV.", "doubts": ["Some of these results are doubtful; see the notes after them."], "energies_eV": {"heaped less flat, for the whole cluster (positive if flat is lower)": {"PBEsol": 0.41, "r²SCAN+rVV10": 0.35, "RPBE": 0.32}, "binding per atom, against lone adatoms": {"PBEsol": 0.8, "r²SCAN+rVV10": 0.88, "RPBE": 0.89}, "binding of the last atom, against a lone adatom": {"PBEsol": 1.12, "r²SCAN+rVV10": 1.12, "RPBE": 1.13}, "energy per atom over the bulk metal": {"PBEsol": 0.82, "r²SCAN+rVV10": 0.79, "RPBE": 0.89}, "binding per atom, against free atoms": {"PBEsol": 6.89, "r²SCAN+rVV10": 5.97, "RPBE": 5.5}, "binding against two clusters, of 4 and 2 atoms": {"PBEsol": 1.37, "r²SCAN+rVV10": 1.33, "RPBE": 1.31}, "binding against two clusters, of 3 and 3 atoms": {"PBEsol": 2.16, "r²SCAN+rVV10": 2.18, "RPBE": 2.05}}, "agreement_on_the_sign": {"heaped less flat, for the whole cluster (positive if flat is lower)": "all 3 methods agree", "binding per atom, against lone adatoms": "all 3 methods agree"}, "reacted_over_the_lowest_intact_in_PBEsol_eV": -0.42, "structures_in_PBEsol": {"surface_cell_ang": [[12.01, 0.0], [0.0, 12.01]], "flat": {"shape": "planar", "raised_atoms": 0, "distances_between_neighbours_ang": [2.49, 2.57, 2.62, 2.74, 2.75, 2.81, 2.84, 3.23, 3.29], "each_atom's_nearest_in_the_slab_ang": ["Mo 2.63, Mo 2.82, Mo 2.86", "Mo 2.57, Mo 2.85, Mo 2.87", "N 2.06", "Mo 2.62, Mo 2.79, Mo 2.81, Mo 2.94", "N 2.01", "N 2.05"], "heights_over_the_clean_slab's_highest_atom_but_H_ang": [1.64, 1.66, 1.73, 1.54, 1.65, 1.78], "largest_move_of_a_slab_atom_but_H_ang": 0.35, "bader_charge_e": 1.69, "atoms'_Hirshfeld_moments_muB": [0.0, 0.0, 0.0, 0.0, 0.0, 0.0], "moment_of_the_cell_muB": 0.0, "work_function_eV": 3.66, "binding_within_the_cluster_lifted_off_and_frozen_eV": 20.45, "binding_of_that_frozen_cluster_to_the_slab_eV": 20.87, "distance_to_its_periodic_image_ang": 6.4, "atoms_from_its_middle_ang": ["Nb -1.31 0.22 -0.03", "Nb 0.97 2.51 -0.01", "Nb 1.27 -0.22 0.07", "Nb 1.54 -2.94 -0.13", "Nb -1.46 3.02 -0.01", "Nb -1.00 -2.60 0.11"], "nearest_slab_atoms_ang": ["N -1.70 2.92 -2.01", "N -1.70 -3.15 -1.74", "N 1.50 -0.07 -1.98", "Mo -0.06 -1.50 -1.94", "Mo -0.13 1.40 -2.05", "Mo 2.91 -1.67 -1.97", "Mo -0.02 4.43 -1.87", "Mo 2.86 -4.59 -1.95", "Mo -3.14 1.26 -1.91", "Mo 2.92 1.56 -1.88", "Mo -0.10 -4.57 -1.94", "Mo -3.16 4.41 -2.04", "Mo -3.07 -1.57 -1.94", "Mo 2.85 4.36 -1.97", "N 4.46 -3.15 -1.73"]}, "heaped": {"shape": "three-dimensional", "raised_atoms": 1, "distances_between_neighbours_ang": [2.5, 2.52, 2.52, 2.6, 2.67, 3.03, 3.06, 3.07, 3.07, 3.17], "each_atom's_nearest_in_the_slab_ang": ["N 2.06", "N 2.07", "Mo 2.71, Mo 2.72, Mo 2.73, Mo 2.75", "Mo 2.67, Mo 2.69, Mo 2.71, Mo 2.96", "N 2.05", "Mo 3.08"], "heights_over_the_clean_slab's_highest_atom_but_H_ang": [1.66, 1.67, 1.49, 1.49, 1.7, 2.92], "largest_move_of_a_slab_atom_but_H_ang": 0.39, "bader_charge_e": 1.82, "atoms'_Hirshfeld_moments_muB": [0.0, 0.0, 0.0, 0.0, 0.0, 0.0], "moment_of_the_cell_muB": 0.0, "work_function_eV": 3.66, "binding_within_the_cluster_lifted_off_and_frozen_eV": 20.93, "binding_of_that_frozen_cluster_to_the_slab_eV": 19.98, "distance_to_its_periodic_image_ang": 6.5, "atoms_from_its_middle_ang": ["Nb 3.29 -0.56 -0.16", "Nb 0.96 1.59 -0.15", "Nb -2.09 1.65 -0.33", "Nb 0.79 -1.47 -0.33", "Nb -2.27 -1.36 -0.13", "Nb -0.68 0.14 1.10"], "nearest_slab_atoms_ang": ["N -2.14 -1.44 -2.17", "N 4.04 -1.47 -1.85", "N 0.95 1.67 -2.21", "Mo 2.37 0.16 -2.24", "Mo -0.60 0.11 -1.98", "Mo -0.64 -2.89 -2.11", "Mo 2.35 -2.85 -2.06", "Mo -3.57 3.10 -2.11", "Mo -0.61 3.12 -2.09", "Mo -3.60 0.13 -2.06", "Mo -3.72 -2.96 -2.08", "Mo 2.51 3.22 -2.08", "Mo 5.44 0.18 -2.08", "N 0.92 -4.46 -1.84"]}, "reacted": {"shape": "planar", "distances_between_neighbours_ang": [2.64, 2.66, 2.69, 2.71, 2.82, 2.9, 2.92, 3.28], "each_atom's_nearest_in_the_slab_ang": ["Mo 2.68, Mo 2.76, Mo 2.80, Mo 3.04", "N 2.04", "N 2.01", "Mo 2.51, Mo 2.80", "Mo 2.51, Mo 2.62, Mo 2.76, Mo 2.77", "N 1.93"], "heights_over_the_clean_slab's_highest_atom_but_H_ang": [1.57, 1.69, 1.64, 1.65, 1.3, 1.5], "slab_bonds_parted": {"Mo–N": 3}, "largest_move_of_a_slab_atom_but_H_ang": 1.89, "bader_charge_e": 2.0, "atoms'_Hirshfeld_moments_muB": [0.0, 0.0, 0.0, 0.0, 0.0, 0.0], "moment_of_the_cell_muB": 0.0, "work_function_eV": 3.66, "distance_to_its_periodic_image_ang": 6.5, "atoms_from_its_middle_ang": ["Nb 0.20 -1.17 0.01", "Nb -0.05 1.52 0.13", "Nb 2.85 -1.54 0.08", "Nb 2.56 1.10 0.09", "Nb -2.84 1.49 -0.26", "Nb -2.71 -1.40 -0.06"], "nearest_slab_atoms_ang": ["N -4.59 -1.54 -0.47", "N 3.02 -1.47 -1.92", "N 0.02 1.70 -1.90", "Mo 1.51 0.09 -1.95", "Mo -1.42 0.12 -1.81", "Mo -1.56 3.13 -1.86", "Mo -1.48 -2.92 -1.81", "Mo -4.63 0.02 -1.75", "Mo -4.50 3.05 -1.83", "Mo 1.37 -2.96 -1.78", "Mo 4.42 0.19 -1.79", "Mo 1.63 3.12 -1.77", "Mo 4.47 -2.97 -1.94", "Mo -4.69 -2.98 -1.78", "Mo 4.44 3.05 -1.86", "Mo -3.05 1.57 -3.61"]}}, "lone_adatom": {"binding_against_the_free_atom_eV": {"PBEsol": 6.09, "r²SCAN+rVV10": 5.09, "RPBE": 4.6}, "in_PBEsol": {"each_atom's_nearest_in_the_slab_ang": ["Mo 2.55, Mo 2.55, Mo 2.58, Mo 2.58"], "heights_over_the_clean_slab's_highest_atom_but_H_ang": [1.18], "largest_move_of_a_slab_atom_but_H_ang": 0.11, "bader_charge_e": 0.29, "atoms'_Hirshfeld_moments_muB": [0.0], "moment_of_the_cell_muB": 0.0, "work_function_eV": 3.72}}, "free_atom's_unpaired_electrons": {"PBEsol": 5.0, "r²SCAN+rVV10": 5.0, "RPBE": 5.0}, "bulk_metal_cohesive_energy_eV": {"PBEsol": 7.7, "r²SCAN+rVV10": 6.76, "RPBE": 6.39}, "clean_slab_in_PBEsol": {"work_function_eV": 3.91}, "other_runs": "Those of the lone adatom, the clean slab and the other references are in this pair's record of two atoms, and each smaller cluster's in its own.", "notes_on_the_results": {"doubts": ["With 2, 3 and 6 Nb a reacted structure lies lower in PBEsol, so the intact ones that the energies use are only metastable.", "The program questioned the state or energy of the free atom in PBEsol (fractionally_occupied_shell).", "The clean slab is magnetic in r²SCAN+rVV10, which may be an artefact, and the energies there include whatever of that magnetism the metal quenches."]}, "run_times": ["relaxations with a learned potential, and not DFT, 5 runs (102 atoms): 1 to 27 s each on one shared H100.", "search for a cluster's structures on the learned potential PET-MAD-S v1.6.0 (102 atoms): 850 s on 8 vCPUs (AMD EPYC).", "search for a cluster's structures on the learned potential PET-OMat-S v1.0.0 (102 atoms): 347 s on 8 vCPUs (Intel Xeon).", "PBEsol points of a first look at a cluster, in the DFT code, 10 runs (102 atoms): 10 to 16 s each on one H100.", "PBEsol points of a first look at a cluster (first steps chosen on PET-MAD-S v1.6.0, corrected to them), in the DFT code, 6 runs (102 atoms): 20 to 33 s each on one H100.", "PBEsol points of a first look at a cluster (first steps chosen on PET-OMat-S v1.0.0, corrected to them), in the DFT code, 8 runs (102 atoms): 17 to 23 s each on one H100.", "PBEsol points that relax a cluster (first steps chosen on PET-OMat-S v1.0.0, corrected to them), in the DFT code, 6 runs (102 atoms): 19 to 36 s each on one H100.", "PBEsol points that relax a cluster, in the DFT code, 3 runs (102 atoms): 14 to 22 s each on one H100.", "PBEsol points that relax a cluster, with the search for lower states (first steps chosen on PET-OMat-S v1.0.0, corrected to them), in the DFT code, 4 runs (102 atoms): 45 to 67 s each on one H100.", "r²SCAN+rVV10 points that relax a cluster, with the search for lower states (first steps chosen on PET-OMat-S v1.0.0, corrected to them), in the DFT code, 2 runs (102 atoms): 109 to 118 s each on one H100.", "RPBE points that relax a cluster, with the search for lower states (first steps chosen on PET-OMat-S v1.0.0, corrected to them), in the DFT code, 2 runs (102 atoms): 57 to 59 s each on one H100.", "PBEsol single points of a cluster lifted off its slab, with the search for lower states, in the DFT code, 2 runs (6 atoms): 14 to 19 s each on one H100."]}